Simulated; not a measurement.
{"series": "Pairs of As on a site of Si with a defect between the sites in silicon, at the charge +1", "what_changes": "the partner", "about": "These values are gathered from the members' own records, and the series may have further members that aren't given here. A pair of members is compared in the methods that have both. The methods disagree on it if two put it in opposite orders, each by more than any stated margin, and it's otherwise too close to tell if one is within that margin. Signs are counted likewise. A percentage is null where the mean size is within the margin. Agreement between methods doesn't show that they're right.", "quantities": [{"quantity": "the relaxation volume with the Fermi level tied to the conduction band's edge, in Å³", "methods_and_checks": ["Plane-wave PAW DFT, from supercells' stresses, with each method on its own lattice. Against measurements, and as a share of their mean size, HSE06 missed the volumes of 12 dopants in Si, Ge, GaAs and diamond by 20% on average, the pressure shifts of 16 levels in Si, Ge, GaAs and InP by 19%, and the traceless dipoles of 6 defects in Si and diamond by 26%, with every clear sign right. Most of those levels' shifts are largely the band's own. No other host was checked, and so no oxide or nitride."], "members": [{"member": "an interstitial C", "HSE06": 7.1, "DD-r²SCAN": 7.3, "r²SCAN": 7.4}, {"member": "an interstitial O", "HSE06": 11.4, "DD-r²SCAN": 11.3, "r²SCAN": 11.4}, {"member": "an interstitial Si", "HSE06": 14.2, "DD-r²SCAN": 14.5, "r²SCAN": 14.3}], "agreement": {"margin": 0.7, "all methods": {"on_each_member's_sign": {"agree": 3, "disagree": 0}, "on_each_pair's_order": {"agree": 3, "disagree": 0}}, "DD-r²SCAN against HSE06": {"on_each_member's_sign": {"agree": 3, "disagree": 0}, "on_each_pair's_order": {"agree": 3, "disagree": 0}, "mean_difference": 0.133, "mean_absolute_difference_as_percent_of_the_mean_size": 1.8, "mean_absolute_difference_in_changes_between_members_as_percent_of_their_mean_size": 5.6}, "r²SCAN against HSE06": {"on_each_member's_sign": {"agree": 3, "disagree": 0}, "on_each_pair's_order": {"agree": 3, "disagree": 0}, "mean_difference": 0.133, "mean_absolute_difference_as_percent_of_the_mean_size": 1.2, "mean_absolute_difference_in_changes_between_members_as_percent_of_their_mean_size": 4.2}}}]}